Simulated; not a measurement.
{"reaction": "Ni(dmap)2 + SiCl4 → Ni(dmap)Cl + SiCl3OCH(CH2N(CH3)2)(CH3)", "what": "Exchange of ligands in the gas: dmap on Ni changes places with Cl on the Si of SiCl4.", "abbreviations": {"dmap": "1-dimethylamino-2-propoxide, C5H12NO"}, "about": "One reaction of two uncharged molecules in the gas. The first is a precursor for atomic layer or chemical vapour deposition, a fragment of one or the product of its earlier exchanges, and the other a co-reactant, etchant, by-product or radical that it may meet. Such reactions run where doses overlap, and are only analogues of those on a surface. The reaction was listed by rule, so the same pair may react faster in another way, and its molecules may never have been made. Each is taken as a monomer, though some, such as BH3 and many of Al's, dimerise. Formulas show which atoms are joined, and no multiple bonds.", "method": {"program": "PySCF 2.15.1, in Gaussian basis sets with density fitting. Elements beyond Kr have scalar-relativistic core potentials, and lighter ones no relativity.", "search": "The learned potential OrbMol-v2 searched each molecule's shapes, conformers and spins. It sought the path from random guesses with the bonds half made, and by drawing the free molecules together, and followed each saddle down on both sides. Isomers of one complex are taken to interconvert freely.", "structures": "The lowest few forms of each molecule and the lowest path's saddles were relaxed in ωB97X-D3(BJ), in def2-TZVP with def2-SVP on C and H. So were that path's intermediates, and the reactants' complex and the deepest one where the potential binds them by over 34 kJ/mol, in one whole spin. That functional also gave the harmonic vibrations (by finite differences), the dipoles, the Mayer bond orders and the Hirshfeld charges, whose free atoms are spherical, spin-restricted Hartree–Fock ones.", "energies": "Single points on those structures in def2-TZVPD, with no counterpoise correction. ωB97M-V is the main method, and each molecule has the spin that is lowest in it. Open shells are unrestricted, and so is a singlet saddle, pair's complex or molecule with a partly filled d shell, where ωB97X-D3(BJ) finds that lower. Those states were tested for stability only in that functional, from which the others start. The d⁰ molecules of Cr, Ru and Os were tested too, unless a doubt says otherwise, but are taken as open shells only where all four functionals prefer that by 8 kJ/mol or more, since exact exchange favours it. Other singlet molecules are restricted and untested. r²SCAN has no exact exchange, and usually puts barriers too low. Spin–orbit coupling is left out, but for the levels of free O, OH and halogen atoms, which are from separate first-order PBE0 runs in our DFT code.", "thermal_terms": "Ideal gases at 1 bar, of rigid rotors with unscaled harmonic vibrations, each in one conformer. The entropy of modes under about 100 cm⁻¹ is damped by Grimme's formula. All the methods share these terms.", "rates": "Transition-state theory from the free reactants over each saddle, with Eckart's tunnelling. That is in series with their meeting, as hard spheres 5 Å across, and with the products' parting, by detailed balance with such a meeting (or for a single product, with its falling apart at kT/h). They're forward rates, in the limit of high pressure, with any complex in a steady state. An error of 10 kJ/mol changes one eightfold at 300 °C. The shared entropies' error can be tenfold too, and isn't in the spread."}, "known_errors": ["Against measurements on small molecules, ωB97M-V missed three of our five marks. Its reaction enthalpies are off by 7 kJ/mol on average (8%) in 27 cases with no transition metal, which passed, and by 20 (24%) in 14 with one, which missed. Its 16 rates of abstraction are off threefold on average, which passed. Its 12 other rates are off twentyfold, and their changes between like cases by 106%, which missed. The worst are its only two of transition metals: Ti(NMe2)4 with NH3 is ten million times too slow, for no known reason, and Fe(CO)4 with H2, which changes spin, 20,000 times too fast. Its 20 activation energies are off by 7 kJ/mol (42%), which missed. In that order CCSD(T), which lacks that Ti case, is off by 6%, 16%, elevenfold, eightfold and 21%. Four more cases have no calculated rate. Nearly all the rates are of silanes and germanes, and none is of Mo, W, Ru, Rh or Ir, nor of an exchange between centres, a silylation, an addition to an oxo or a transfer of O.", "In 47 random cases with a rate, most of them small, a separate search from other random starts gave one over ten times higher in 1 (2%), by 300,000 times, and over ten times lower in 2.", "DFT refines only the potential's lowest saddle for a stage, unless that fails. "], "molecules": {"Ni(dmap)2": {"spin": "singlet", "other_spins_over_it_kJ_mol": {"triplet": {"ωB97M-V": 12.9, "PW6B95-D3(BJ)": 12.9, "PBE0-D3(BJ)": 5.3, "r²SCAN-D4": 21.1}}, "reacting_bonds": ["Ni–O 1.84 Å, order 0.71; summed over that group's 2 donor atoms, 1.19"], "charges_e": ["Ni +0.17"], "dipole_D": 0.41, "symmetry_number": 2}, "SiCl4": {"spin": "singlet", "reacting_bonds": ["Si–Cl 2.02 Å, order 1.25"], "charges_e": ["Si +0.34"], "dipole_D": 0.01, "symmetry_number": 12}, "Ni(dmap)Cl": {"spin": "triplet", "other_spins_over_it_kJ_mol": {"singlet, as one determinant that mixes spins (⟨S²⟩ is 0.76 in ωB97M-V), so the pure spin's gap can be twice this": {"ωB97M-V": 41.2, "PW6B95-D3(BJ)": 34.6, "PBE0-D3(BJ)": 38.3, "r²SCAN-D4": 37.8}}, "reacting_bonds": ["Ni–Cl 2.14 Å, order 0.94"], "charges_e": ["Ni +0.34"], "dipole_D": 5.79, "symmetry_number": 1}, "SiCl3OCH(CH2N(CH3)2)(CH3)": {"spin": "singlet", "reacting_bonds": ["Si–O 1.64 Å, order 1.19; summed over that group's 2 donor atoms, 1.61"], "charges_e": ["Si +0.37"], "dipole_D": 7.31, "symmetry_number": 1}}, "reaction_enthalpy_at_298_K_kJ_mol": {"ωB97M-V": -29.7, "PW6B95-D3(BJ)": -34.5, "PBE0-D3(BJ)": -37.3, "r²SCAN-D4": -12.9, "range": "24.4 kJ/mol, 85% of their mean size", "signs": "agree"}, "of_which_zero_point_kJ_mol": 1.7, "reaction_entropy_at_298_K_J_mol_K": 50.8, "ωB97M-V_reaction_free_energy_at_1_bar_kJ_mol": {"100 °C": -48.5, "200 °C": -53.3, "300 °C": -58.0, "400 °C": -62.7}, "paths": [{"whole_spin": "singlet", "tries": 240, "path": "The lowest found, which DFT didn't confirm whole, so it has no rate. A lower one may exist.", "stages": [{"no_saddle_in_DFT": "The potential has one between the reactants' complex and the products' complex. Its run crashed, or ran out of time or memory."}], "lowest_complexes_found": [{"what": "the products' complex", "enthalpy_over_the_free_reactants_at_298_K_kJ_mol": {"ωB97M-V": -114.4, "PW6B95-D3(BJ)": -115.8, "PBE0-D3(BJ)": -111.4, "r²SCAN-D4": -94.7, "range": "21.1 kJ/mol, 19% of their mean size", "signs": "agree"}, "entropy_at_298_K_J_mol_K": -165.3, "parting": ["Ni–N 2.08 Å, order 0.40; summed over that group's 2 donor atoms, 0.43", "Si–Cl 4.60 Å, order 0.00"], "forming": ["Ni–Cl 2.23 Å, order 0.76", "Si–O 1.61 Å, order 1.25"], "charge_on_the_first_reactants_atoms_e": 0.21, "spin_on_them": 0.0}, {"what": "the reactants' complex", "enthalpy_over_the_free_reactants_at_298_K_kJ_mol": {"ωB97M-V": -63.0, "PW6B95-D3(BJ)": -65.9, "PBE0-D3(BJ)": -59.4, "r²SCAN-D4": -39.7, "range": "26.2 kJ/mol, 46% of their mean size", "signs": "agree"}, "entropy_at_298_K_J_mol_K": -187.2, "parting": ["Ni–O 2.01 Å, order 0.31; summed over that group's 2 donor atoms, 0.76", "Si–Cl 2.26 Å, order 0.84"], "forming": ["Ni–Cl 2.68 Å, order 0.25", "Si–O 1.71 Å, order 0.89"], "charge_on_the_first_reactants_atoms_e": 0.35, "spin_on_them": 0.0}]}, {"whole_spin": "triplet", "tries": 224, "path": "The lowest found. A lower one may exist.", "stages": [{"saddle_between": "the reactants' complex and an intermediate with both the old and the new bonds, by descents on the potential, whose saddle is like this one", "imaginary_mode_cm-1": "90i", "enthalpy_over_the_free_reactants_at_298_K_kJ_mol": {"ωB97M-V": 5.7, "PW6B95-D3(BJ)": 8.7, "PBE0-D3(BJ)": 2.9, "r²SCAN-D4": 26.3, "range": "23.4 kJ/mol, 215% of their mean size", "signs": "agree"}, "of_which_zero_point_kJ_mol": -1.0, "entropy_at_298_K_J_mol_K": -154.1, "parting": ["Ni–O 1.90 Å, order 0.60; summed over that group's 2 donor atoms, 0.94", "Si–Cl 2.03 Å, order 1.17"], "forming": ["Ni–Cl 3.04 Å, order 0.06", "Si–O 2.71 Å, order 0.13"], "charge_on_the_first_reactants_atoms_e": 0.0, "spin_on_them": 2.0, "structure_Å": "Ni 0.00 0.00 0.00; C -0.85 0.06 -3.87; H -0.65 0.77 -4.69; H -1.84 0.29 -3.45; H -0.89 -0.95 -4.29; C 0.21 0.14 -2.79; H 1.18 -0.12 -3.25; O -0.07 -0.76 -1.74; C 0.35 1.57 -2.24; H -0.66 1.98 -2.05; H 0.85 2.23 -2.98; N 1.06 1.55 -0.96; C 2.46 1.13 -1.09; H 2.91 1.09 -0.09; H 2.52 0.13 -1.54; H 3.03 1.84 -1.72; C 0.97 2.83 -0.26; H -0.08 3.11 -0.14; H 1.41 2.73 0.74; H 1.49 3.63 -0.83; C -0.37 1.12 3.89; H -0.77 2.09 3.55; H 0.65 1.28 4.26; H -0.99 0.76 4.73; C -0.35 0.13 2.73; H 0.04 -0.84 3.12; O 0.44 0.60 1.69; C -1.77 -0.11 2.19; H -2.19 0.87 1.91; H -2.44 -0.57 2.94; N -1.70 -0.94 0.97; C -1.56 -2.36 1.32; H -0.66 -2.51 1.94; H -2.44 -2.70 1.89; H -1.46 -2.96 0.41; C -2.87 -0.76 0.11; H -3.80 -1.08 0.62; H -2.97 0.31 -0.16; H -2.74 -1.33 -0.81; Cl 1.85 -2.57 -3.47; Si 0.83 -3.31 -1.89; Cl -1.17 -3.47 -2.19; Cl 1.51 -2.64 -0.10; Cl 1.41 -5.28 -1.84"}, {"saddle_between": "an intermediate with both the old and the new bonds and the products' complex, by descents on the potential, whose saddle is like this one", "imaginary_mode_cm-1": "75i", "enthalpy_over_the_free_reactants_at_298_K_kJ_mol": {"ωB97M-V": -98.2, "PW6B95-D3(BJ)": -95.5, "PBE0-D3(BJ)": -94.5, "r²SCAN-D4": -67.5, "range": "30.7 kJ/mol, 35% of their mean size", "signs": "agree"}, "of_which_zero_point_kJ_mol": 4.6, "entropy_at_298_K_J_mol_K": -174.3, "parting": ["Ni–N 2.18 Å, order 0.29; summed over that group's 2 donor atoms, 0.43", "Si–Cl 2.77 Å, order 0.35"], "forming": ["Ni–Cl 2.28 Å, order 0.64", "Si–O 1.66 Å, order 1.04"], "charge_on_the_first_reactants_atoms_e": 0.23, "spin_on_them": 1.93, "structure_Å": "Ni 0.00 0.00 0.00; C -1.85 1.23 -3.39; H -1.71 2.17 -3.95; H -2.47 1.45 -2.51; H -2.37 0.51 -4.02; C -0.49 0.71 -2.94; H 0.11 0.42 -3.81; O -0.65 -0.47 -2.10; C 0.24 1.79 -2.13; H -0.50 2.33 -1.51; H 0.66 2.52 -2.85; N 1.26 1.28 -1.22; C 2.37 0.63 -1.94; H 3.08 0.24 -1.21; H 2.00 -0.22 -2.53; H 2.88 1.35 -2.60; C 1.81 2.40 -0.43; H 1.00 2.90 0.11; H 2.51 2.00 0.32; H 2.33 3.12 -1.09; C -0.95 2.24 3.30; H -1.35 3.04 2.65; H 0.01 2.57 3.70; H -1.65 2.08 4.14; C -0.75 0.96 2.48; H -0.36 0.18 3.17; O 0.14 1.17 1.43; C -2.08 0.48 1.90; H -2.51 1.31 1.33; H -2.81 0.17 2.67; N -1.84 -0.63 0.95; C -1.61 -1.89 1.67; H -0.74 -1.80 2.32; H -2.50 -2.15 2.29; H -1.41 -2.70 0.96; C -3.00 -0.77 0.06; H -3.92 -0.95 0.63; H -3.13 0.15 -0.53; H -2.84 -1.61 -0.63; Cl 1.39 -2.50 -3.49; Si -0.41 -2.01 -2.68; Cl -1.38 -3.52 -1.73; Cl -1.53 -1.95 -4.44; Cl 1.05 -1.99 -0.33"}]}], "rates": {"whole_spin": "triplet", "caution": "The singlet path has no rate, and may lie lower, so the real rate may be far higher than the one given.", "°C": [100, 200, 300, 400], "log10_rate_constant_cm3_per_molecule_and_s": {"ωB97M-V": [-15.4, -15.2, -15.1, -15.0], "PW6B95-D3(BJ)": [-15.8, -15.6, -15.4, -15.2], "PBE0-D3(BJ)": [-15.0, -14.9, -14.8, -14.8], "r²SCAN-D4": [-18.3, -17.5, -17.0, -16.6], "range": [3.3, 2.6, 2.2, 1.8]}, "ωB97M-V_log10_chance_per_collision": [-5.8, -5.6, -5.5, -5.4], "ωB97M-V_limited_at_300_°C_by": "a saddle", "ωB97M-V_tunnelling_factor_at_the_highest_saddle": [1.0, 1.0, 1.0, 1.0]}, "doubts": ["The singlet path has no rate, and may lie lower, so the real rate may be far higher than the one given.", "Some of these results are doubtful; see the notes after them."], "notes_on_the_results": {"doubts": ["A complex mixes spins (⟨S²⟩ is 0.45 in ωB97M-V, for 0), so one determinant describes it poorly, and nothing was projected out.", "A complex mixes spins (⟨S²⟩ is 0.50 in ωB97M-V, for 0), so one determinant describes it poorly, and nothing was projected out.", "The rate is the triplet path's, which the reactants in their lowest spins can reach only by a change of spin. That crossing wasn't calculated, and can make it far slower."]}, "run_times": ["search over shapes, conformers and spins, with the learned potential OrbMol-v2 (39 atoms): 266 s on 16 vCPUs (AMD EPYC).", "ωB97X-D3(BJ) relaxations and vibrations, and single points in four functionals, in PySCF (39 atoms): 8,293 s on 32 vCPUs (AMD EPYC).", "search over shapes, conformers and spins, with the learned potential OrbMol-v2, 3 runs (5 to 23 atoms): 10 to 116 s each on 4 vCPUs (AMD EPYC, Intel Xeon).", "ωB97X-D3(BJ) relaxations and vibrations, and single points in four functionals, in PySCF, 2 runs (5 to 21 atoms): 105 to 7,182 s each on 8 vCPUs (AMD EPYC).", "ωB97X-D3(BJ) relaxations and vibrations, and single points in four functionals, in PySCF (23 atoms): 2,410 s on 16 vCPUs (AMD EPYC).", "search for a reaction's path, with the learned potential OrbMol-v2, 2 runs (44 atoms): 5,293 to 5,850 s each on 16 vCPUs (AMD EPYC).", "a saddle search in PySCF, with no result as it passed its time limit, 3 runs: 60,004 s each on 32 vCPUs (AMD EPYC, Intel Xeon).", "a complex's relaxation in PySCF, with no result as it passed its time limit, 2 runs: 60,004 s each on 32 vCPUs (AMD EPYC, Intel Xeon).", "ωB97X-D3(BJ) relaxation of a complex, its vibrations, and single points in four functionals, in PySCF, 2 runs (44 atoms): 43,387 to 49,644 s each on 60 vCPUs (AMD EPYC).", "search for a reaction's path, with the learned potential OrbMol-v2, 2 runs (44 atoms): 2,603 to 4,011 s each on 32 vCPUs (AMD EPYC, Intel Xeon).", "ωB97X-D3(BJ) saddle search and vibrations, and single points in four functionals, in PySCF, 2 runs (44 atoms): 27,747 to 27,834 s each on 60 vCPUs (Intel Xeon)."]}